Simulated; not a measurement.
{"reaction": "ReCl5 + HI → ReCl4I + HCl", "what": "Protolysis in the gas: the I of HI takes the place of Cl on Re, and that leaves with its H.", "about": "One reaction of two uncharged molecules in the gas. The first is a precursor for atomic layer or chemical vapour deposition, a fragment of one or the product of its earlier exchanges, and the other a co-reactant, etchant, by-product or radical that it may meet. Such reactions run where doses overlap, and are only analogues of those on a surface. The reaction was listed by rule, so the same pair may react faster in another way, and its molecules may never have been made. Each is taken as a monomer, though some, such as BH3 and many of Al's, dimerise. Formulas show which atoms are joined, and no multiple bonds.", "method": {"program": "PySCF 2.15.1, in Gaussian basis sets with density fitting. Elements beyond Kr have scalar-relativistic core potentials, and lighter ones no relativity.", "search": "The learned potential OrbMol-v2 searched each molecule's shapes, conformers and spins. It sought the path from random guesses with the bonds half made, and by drawing the free molecules together, and followed each saddle down on both sides. Isomers of one complex are taken to interconvert freely.", "structures": "The lowest few forms of each molecule and the lowest path's saddles were relaxed in ωB97X-D3(BJ), in def2-TZVP with def2-SVP on C and H. So were that path's intermediates, and the reactants' complex and the deepest one where the potential binds them by over 34 kJ/mol, in one whole spin. That functional also gave the harmonic vibrations (by finite differences), the dipoles, the Mayer bond orders and the Hirshfeld charges, whose free atoms are spherical, spin-restricted Hartree–Fock ones. A structure that is marked as repeated is ωB97X-V's instead, as are its vibrations.", "energies": "Single points on those structures in def2-TZVPD, with no counterpoise correction. ωB97M-V is the main method, and each molecule has the spin that is lowest in it. Open shells are unrestricted, and so is a singlet saddle, pair's complex or molecule with a partly filled d shell, where ωB97X-D3(BJ) finds that lower. Those states were tested for stability only in that functional, from which the others start. The d⁰ molecules of Cr, Ru and Os were tested too, unless a doubt says otherwise, but are taken as open shells only where all four functionals prefer that by 8 kJ/mol or more, since exact exchange favours it. Other singlet molecules are restricted and untested. r²SCAN has no exact exchange, and usually puts barriers too low. Spin–orbit coupling is left out, but for the levels of free O, OH and halogen atoms, which are from separate first-order PBE0 runs in our DFT code.", "CCSD(T)": "On restricted Hartree–Fock orbitals with a frozen core, in def2-TZVPP, plus MP2's change on going to def2-QZVPP. It isn't extrapolated to a complete basis. Transition metals' outer s and p shells, and the d shells of Ga to Br and In to I, are correlated in these valence bases with no counterpoise correction, which overbinds their saddles and complexes (by up to 26 kJ/mol, or 39%, in a few tests in MP2).", "thermal_terms": "Ideal gases at 1 bar, of rigid rotors with unscaled harmonic vibrations, each in one conformer. The entropy of modes under about 100 cm⁻¹ is damped by Grimme's formula. All the methods share these terms.", "rates": "Transition-state theory from the free reactants over each saddle, with Eckart's tunnelling. That is in series with their meeting, as hard spheres 5 Å across, and with the products' parting, by detailed balance with such a meeting (or for a single product, with its falling apart at kT/h). They're forward rates, in the limit of high pressure, with any complex in a steady state. An error of 10 kJ/mol changes one eightfold at 300 °C. The shared entropies' error can be tenfold too, and isn't in the spread."}, "known_errors": ["Against measurements on small molecules, ωB97M-V missed three of our five marks. Its reaction enthalpies are off by 7 kJ/mol on average (8%) in 27 cases with no transition metal, which passed, and by 20 (24%) in 14 with one, which missed. Its 16 rates of abstraction are off threefold on average, which passed. Its 12 other rates are off twentyfold, and their changes between like cases by 106%, which missed. The worst are its only two of transition metals: Ti(NMe2)4 with NH3 is ten million times too slow, for no known reason, and Fe(CO)4 with H2, which changes spin, 20,000 times too fast. Its 20 activation energies are off by 7 kJ/mol (42%), which missed. In that order CCSD(T), which lacks that Ti case, is off by 6%, 16%, elevenfold, eightfold and 21%. Four more cases have no calculated rate. Nearly all the rates are of silanes and germanes, and none is of Mo, W, Ru, Rh or Ir, nor of an exchange between centres, a silylation, an addition to an oxo or a transfer of O.", "In 47 random cases with a rate, most of them small, a separate search from other random starts gave one over ten times higher in 1 (2%), by 300,000 times, and over ten times lower in 2.", "DFT refines only the potential's lowest saddle for a stage, unless that fails. "], "molecules": {"ReCl5": {"spin": "triplet", "other_spins_over_it_kJ_mol": {"singlet, as one determinant that mixes spins (⟨S²⟩ is 1.00 in ωB97M-V), so the pure spin's gap can be twice this": {"ωB97M-V": 32.3, "PW6B95-D3(BJ)": 27.5, "PBE0-D3(BJ)": 29.9, "r²SCAN-D4": 32.7}}, "reacting_bonds": ["Re–Cl 2.29 Å, order 1.04"], "charges_e": ["Re +0.46"], "dipole_D": 0.01, "symmetry_number": 6}, "HI": {"spin": "singlet", "reacting_bonds": ["H–I 1.61 Å, order 0.99"], "dipole_D": 0.51, "symmetry_number": 1}, "ReCl4I": {"spin": "triplet", "other_spins_over_it_kJ_mol": {"singlet, as one determinant that mixes spins (⟨S²⟩ is 0.99 in ωB97M-V), so the pure spin's gap can be twice this": {"ωB97M-V": 32.4, "PW6B95-D3(BJ)": 27.6, "PBE0-D3(BJ)": 30.0, "r²SCAN-D4": 33.0}}, "reacting_bonds": ["Re–I 2.51 Å, order 1.30"], "charges_e": ["Re +0.39"], "dipole_D": 1.36, "symmetry_number": 2}, "HCl": {"spin": "singlet", "reacting_bonds": ["H–Cl 1.28 Å, order 0.99"], "dipole_D": 1.26, "symmetry_number": 1}}, "reaction_enthalpy_at_298_K_kJ_mol": {"ωB97M-V": -11.2, "PW6B95-D3(BJ)": -19.3, "PBE0-D3(BJ)": -18.0, "r²SCAN-D4": -12.4, "CCSD(T)": -23.9, "range": "12.7 kJ/mol, 75% of their mean size", "signs": "agree"}, "of_which_zero_point_kJ_mol": 1.7, "reaction_entropy_at_298_K_J_mol_K": 6.2, "ωB97M-V_reaction_free_energy_at_1_bar_kJ_mol": {"100 °C": -13.3, "200 °C": -13.7, "300 °C": -14.0, "400 °C": -14.2}, "paths": [{"whole_spin": "triplet", "tries": 216, "path": "The lowest found. A lower one may exist.", "stages": [{"repeated": "So it was repeated in ωB97X-V, which gave any structure and vibrations here. ", "saddle_between": "the reactants' complex and the products' complex, by descents in DFT", "imaginary_mode_cm-1": "696i", "enthalpy_over_the_free_reactants_at_298_K_kJ_mol": {"ωB97M-V": 24.2, "PW6B95-D3(BJ)": 12.5, "PBE0-D3(BJ)": 4.6, "r²SCAN-D4": 0.6, "CCSD(T)": 11.8, "range": "23.6 kJ/mol, 220% of their mean size", "signs": "too near zero to tell"}, "of_which_zero_point_kJ_mol": -3.0, "entropy_at_298_K_J_mol_K": -139.8, "parting": ["Re–Cl 2.47 Å, order 0.65", "H–I 1.83 Å, order 0.56"], "forming": ["Re–I 2.94 Å, order 0.60", "H–Cl 1.65 Å, order 0.36"], "charge_on_the_first_reactants_atoms_e": -0.06, "spin_on_them": 1.99, "structure_Å": "Re 0.00 0.00 0.00; Cl -0.21 1.18 1.90; Cl 0.33 -2.01 0.86; Cl 2.41 0.52 0.11; Cl 0.32 -0.48 -2.17; Cl -2.24 -0.21 -0.21; I 0.20 2.72 -1.09; H 1.73 1.88 -0.54"}]}], "rates": {"°C": [100, 200, 300, 400], "log10_rate_constant_cm3_per_molecule_and_s": {"ωB97M-V": [-17.0, -16.2, -15.6, -15.1], "PW6B95-D3(BJ)": [-15.3, -14.9, -14.5, -14.2], "PBE0-D3(BJ)": [-14.3, -14.0, -13.8, -13.6], "r²SCAN-D4": [-13.7, -13.6, -13.4, -13.3], "CCSD(T)": [-15.3, -14.8, -14.4, -14.2], "range": [3.3, 2.6, 2.2, 1.8]}, "ωB97M-V_log10_chance_per_collision": [-7.3, -6.6, -6.0, -5.6], "ωB97M-V_limited_at_300_°C_by": "a saddle", "ωB97M-V_tunnelling_factor_at_the_highest_saddle": [1.4, 1.2, 1.2, 1.1]}, "doubts": ["An open 5d shell has strong spin–orbit coupling, which is left out, and can move these energies by tens of kJ/mol."], "run_times": ["search over shapes, conformers and spins, with the learned potential OrbMol-v2, 4 runs (2 to 6 atoms): 7 to 32 s each on 4 vCPUs (AMD EPYC, Intel Xeon).", "ωB97X-D3(BJ) relaxations and vibrations, and single points in four functionals, in PySCF, 2 runs (6 atoms): 3,505 to 6,261 s each on 16 vCPUs (AMD EPYC).", "ωB97X-D3(BJ) relaxations and vibrations, and single points in four functionals, in PySCF, 2 runs (2 atoms): 8 to 11 s each on 4 vCPUs (AMD EPYC).", "search for a reaction's path, with the learned potential OrbMol-v2, 2 runs (8 atoms): 144 to 206 s each on 16 vCPUs (AMD EPYC).", "ωB97X-D3(BJ) saddle search and vibrations, and single points in four functionals, in PySCF (8 atoms): 4,878 s on 8 vCPUs (AMD EPYC).", "ωB97X-V saddle search and vibrations, and single points in four functionals, in PySCF (8 atoms): 4,132 s on 32 vCPUs (AMD EPYC).", "CCSD(T) in PySCF, with no result as it passed its time limit: 24,004 s on 32 vCPUs (AMD EPYC).", "CCSD(T) in a triple-zeta basis, and MP2 in that and a quadruple-zeta one, in PySCF (8 atoms): 12,754 s on 60 vCPUs (Intel Xeon).", "CCSD(T) in a triple-zeta basis, and MP2 in that and a quadruple-zeta one, in PySCF, 2 runs (6 atoms): 4,475 to 7,260 s each on 16 vCPUs (AMD EPYC).", "CCSD(T) in a triple-zeta basis, and MP2 in that and a quadruple-zeta one, in PySCF, 2 runs (2 atoms): 4 to 5 s each on 4 vCPUs (AMD EPYC)."]}